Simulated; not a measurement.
{"reaction": "ZrHF3 + AlH3 → ZrH2F2 + AlH2F", "what": "Exchange of ligands in the gas: F on Zr changes places with H on the Al of AlH3.", "about": "One reaction of two uncharged molecules in the gas. The first is a precursor for atomic layer or chemical vapour deposition, a fragment of one or the product of its earlier exchanges, and the other a co-reactant, etchant, by-product or radical that it may meet. Such reactions run where doses overlap, and are only analogues of those on a surface. The reaction was listed by rule, so the same pair may react faster in another way, and its molecules may never have been made. Each is taken as a monomer, though some, such as BH3 and many of Al's, dimerise. Formulas show which atoms are joined, and no multiple bonds.", "method": {"program": "PySCF 2.15.1, in Gaussian basis sets with density fitting. Elements beyond Kr have scalar-relativistic core potentials, and lighter ones no relativity.", "search": "The learned potential OrbMol-v2 searched each molecule's shapes, conformers and spins. It sought the path from random guesses with the bonds half made, and by drawing the free molecules together, and followed each saddle down on both sides. Isomers of one complex are taken to interconvert freely.", "structures": "The lowest few forms of each molecule and the lowest path's saddles were relaxed in ωB97X-D3(BJ), in def2-TZVP with def2-SVP on C and H. So were that path's intermediates, and the reactants' complex and the deepest one where the potential binds them by over 34 kJ/mol, in one whole spin. That functional also gave the harmonic vibrations (by finite differences), the dipoles, the Mayer bond orders and the Hirshfeld charges, whose free atoms are spherical, spin-restricted Hartree–Fock ones.", "energies": "Single points on those structures in def2-TZVPD, with no counterpoise correction. ωB97M-V is the main method, and each molecule has the spin that is lowest in it. Open shells are unrestricted, and so is a singlet saddle, pair's complex or molecule with a partly filled d shell, where ωB97X-D3(BJ) finds that lower. Those states were tested for stability only in that functional, from which the others start. The d⁰ molecules of Cr, Ru and Os were tested too, unless a doubt says otherwise, but are taken as open shells only where all four functionals prefer that by 8 kJ/mol or more, since exact exchange favours it. Other singlet molecules are restricted and untested. r²SCAN has no exact exchange, and usually puts barriers too low. Spin–orbit coupling is left out, but for the levels of free O, OH and halogen atoms, which are from separate first-order PBE0 runs in our DFT code.", "CCSD(T)": "On restricted Hartree–Fock orbitals with a frozen core, in def2-TZVPP, plus MP2's change on going to def2-QZVPP. It isn't extrapolated to a complete basis. Transition metals' outer s and p shells, and the d shells of Ga to Br and In to I, are correlated in these valence bases with no counterpoise correction, which overbinds their saddles and complexes (by up to 26 kJ/mol, or 39%, in a few tests in MP2).", "thermal_terms": "Ideal gases at 1 bar, of rigid rotors with unscaled harmonic vibrations, each in one conformer. The entropy of modes under about 100 cm⁻¹ is damped by Grimme's formula. All the methods share these terms.", "rates": "Transition-state theory from the free reactants over each saddle, with Eckart's tunnelling. That is in series with their meeting, as hard spheres 5 Å across, and with the products' parting, by detailed balance with such a meeting (or for a single product, with its falling apart at kT/h). They're forward rates, in the limit of high pressure, with any complex in a steady state. An error of 10 kJ/mol changes one eightfold at 300 °C. The shared entropies' error can be tenfold too, and isn't in the spread."}, "known_errors": ["Against measurements on small molecules, ωB97M-V missed three of our five marks. Its reaction enthalpies are off by 7 kJ/mol on average (8%) in 27 cases with no transition metal, which passed, and by 20 (24%) in 14 with one, which missed. Its 16 rates of abstraction are off threefold on average, which passed. Its 12 other rates are off twentyfold, and their changes between like cases by 106%, which missed. The worst are its only two of transition metals: Ti(NMe2)4 with NH3 is ten million times too slow, for no known reason, and Fe(CO)4 with H2, which changes spin, 20,000 times too fast. Its 20 activation energies are off by 7 kJ/mol (42%), which missed. In that order CCSD(T), which lacks that Ti case, is off by 6%, 16%, elevenfold, eightfold and 21%. Four more cases have no calculated rate. Nearly all the rates are of silanes and germanes, and none is of Mo, W, Ru, Rh or Ir, nor of an exchange between centres, a silylation, an addition to an oxo or a transfer of O.", "In 47 random cases with a rate, most of them small, a separate search from other random starts gave one over ten times higher in 1 (2%), by 300,000 times, and over ten times lower in 2.", "DFT refines only the potential's lowest saddle for a stage, unless that fails. "], "molecules": {"ZrHF3": {"spin": "singlet", "reacting_bonds": ["Zr–F 1.90 Å, order 0.94"], "charges_e": ["Zr +0.95"], "dipole_D": 0.03, "symmetry_number": 3}, "AlH3": {"spin": "singlet", "reacting_bonds": ["Al–H 1.59 Å, order 0.95"], "charges_e": ["Al +0.49"], "dipole_D": 0.0, "symmetry_number": 6}, "ZrH2F2": {"spin": "singlet", "reacting_bonds": ["Zr–H 1.85 Å, order 0.96"], "charges_e": ["Zr +0.87"], "dipole_D": 0.33, "symmetry_number": 2}, "AlH2F": {"spin": "singlet", "reacting_bonds": ["Al–F 1.66 Å, order 1.08"], "charges_e": ["Al +0.61"], "dipole_D": 1.37, "symmetry_number": 2}}, "reaction_enthalpy_at_298_K_kJ_mol": {"ωB97M-V": 42.8, "PW6B95-D3(BJ)": 44.3, "PBE0-D3(BJ)": 47.1, "r²SCAN-D4": 48.7, "CCSD(T)": 43.0, "range": "5.9 kJ/mol, 13% of their mean size", "signs": "agree"}, "of_which_zero_point_kJ_mol": 1.4, "reaction_entropy_at_298_K_J_mol_K": 14.4, "ωB97M-V_reaction_free_energy_at_1_bar_kJ_mol": {"100 °C": 37.4, "200 °C": 35.9, "300 °C": 34.4, "400 °C": 32.9}, "paths": [{"whole_spin": "singlet", "tries": 64, "path": "The lowest found. A lower one may exist.", "stages": [{"no_barrier": "On the potential the free reactants can fall together into the products' complex with no barrier. ωB97X-D3(BJ) single points at 21 places on that approach, from +0 to -126 kJ/mol over those molecules in their lowest spins, show none over 4 kJ/mol, though one between two of them wouldn't show, and that functional and basis tend to bind more than ωB97M-V does."}], "lowest_complexes_found": [{"what": "the reactants' complex", "enthalpy_over_the_free_reactants_at_298_K_kJ_mol": {"ωB97M-V": -135.0, "PW6B95-D3(BJ)": -148.0, "PBE0-D3(BJ)": -146.3, "r²SCAN-D4": -151.4, "range": "16.4 kJ/mol, 11% of their mean size", "signs": "agree"}, "entropy_at_298_K_J_mol_K": -153.5, "parting": ["Zr–F 1.90 Å, order 0.94", "Al–H 1.66 Å, order 0.65"], "forming": ["Zr–H 2.16 Å, order 0.29", "Al–F 3.80 Å, order 0.00"], "other_bonds_between_the_two": ["Zr–Al 2.67 Å, order 0.51", "Zr–H 2.16 Å, order 0.29", "H–Al 1.66 Å, order 0.65"], "charge_on_the_first_reactants_atoms_e": -0.09}]}], "rates": {"no_saddle": "The methods enter only by the reaction's free energy, so their agreement says nothing of the rate's error.", "°C": [100, 200, 300, 400], "log10_rate_constant_cm3_per_molecule_and_s": {"ωB97M-V": [-14.7, -13.3, -12.5, -11.9], "PW6B95-D3(BJ)": [-14.9, -13.5, -12.6, -12.0], "PBE0-D3(BJ)": [-15.3, -13.8, -12.9, -12.2], "r²SCAN-D4": [-15.5, -14.0, -13.0, -12.3], "CCSD(T)": [-14.7, -13.4, -12.5, -11.9], "range": [0.8, 0.7, 0.5, 0.4]}, "ωB97M-V_log10_chance_per_collision": [-5.3, -4.0, -3.2, -2.6], "ωB97M-V_limited_at_300_°C_by": "the products' parting, so this is only a ceiling, and the need to line up can make the real rate far lower"}, "doubts": ["Some of these results are doubtful; see the notes after them."], "notes_on_the_results": {"doubts": ["At 100 °C and 1 bar a complex's free energy in ωB97M-V is 77 kJ/mol under both the free reactants' and the products'. So once collisions have cooled it the pair can be held there, and the products may come far more slowly than this rate, which counts only free reactants."]}, "run_times": ["search over shapes, conformers and spins, with the learned potential OrbMol-v2, 4 runs (4 to 5 atoms): 10 to 17 s each on 4 vCPUs (AMD EPYC, Intel Xeon).", "ωB97X-D3(BJ) relaxations and vibrations, and single points in four functionals, in PySCF, 4 runs (4 to 5 atoms): 15 to 95 s each on 4 vCPUs (AMD EPYC, Intel Xeon).", "search for a reaction's path, with the learned potential OrbMol-v2 (9 atoms): 131 s on 16 vCPUs (AMD EPYC).", "ωB97X-D3(BJ) single points along a path, in PySCF (9 atoms): 99 s on 8 vCPUs (Intel Xeon).", "ωB97X-D3(BJ) relaxation of a complex, its vibrations, and single points in four functionals, in PySCF (9 atoms): 277 s on 8 vCPUs (AMD EPYC).", "CCSD(T) in a triple-zeta basis, and MP2 in that and a quadruple-zeta one, in PySCF (5 atoms): 114 s on 8 vCPUs (AMD EPYC).", "CCSD(T) in a triple-zeta basis, and MP2 in that and a quadruple-zeta one, in PySCF, 3 runs (4 to 5 atoms): 7 to 118 s each on 4 vCPUs (AMD EPYC)."]}